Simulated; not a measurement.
{"series": "Adsorption of SiMe3(NHSiMe3) on monoclinic HfO₂(-111)", "what_changes": "how the surface is ended", "about": "These values are gathered from the members' own records, and the series may have further members that aren't given here. A pair of members is compared in the methods that have both. The methods disagree on it if two put it in opposite orders, each by more than any stated margin, and it's otherwise too close to tell if one is within that margin. Signs are counted likewise. A percentage is null where the mean size is within the margin. Agreement between methods doesn't show that they're right.", "quantities": [{"quantity": "adsorption energy, in eV", "methods_and_checks": ["Plane-wave PAW DFT, with one adsorbate in a periodic slab's cell. A learned potential proposed the poses, r²SCAN+rVV10 relaxed the best, and the other functionals took its lowest structure, which they relaxed again on metals and left as it was elsewhere, so another form may be lower in them. Each value is for the lowest structure found in which the adsorbate stays whole, counted from the clean slab and the free adsorbate, and is negative for binding. A member that reacted in every start, or in effect in its lowest structure, is missing. Reactions weren't searched for and no barrier was calculated, so a member with no remark on a lower product may be only metastable too. Members can also differ in their cell, as each one's coverage shows, and unlike surfaces in their slab's thickness and in how fully they're ended."], "members": [{"member": "bare monoclinic HfO₂(-111)", "note": "0.8 per nm²; N bonded to the surface's Hf at 2.51 Å; the search also met a lower product of a reaction, at -2.40 eV in r²SCAN+rVV10; its class is unchecked against measurements", "r²SCAN+rVV10": -1.5, "rev-vdW-DF2": -1.13, "RPBE-D3": -1.2, "HSE06-D3": -1.71, "ωB97M-V": -1.65}, {"member": "chlorinated monoclinic HfO₂(-111), with 2.3 terminal Cl and 6.9 bridging Cl per nm²", "note": "0.8 per nm²; no bond to the surface; its class is unchecked against measurements", "r²SCAN+rVV10": -0.57, "rev-vdW-DF2": -0.53, "RPBE-D3": -0.61, "HSE06-D3": -0.78, "ωB97M-V": -0.68}, {"member": "fluorinated monoclinic HfO₂(-111), with 18.3 F per nm²", "note": "0.8 per nm²; N bonded to the surface's Hf at 2.27 Å, with 3 Hf–O and 2 Hf–F bonds of the slab opened; counted from a metastable form of the clean slab; its class is unchecked against measurements", "r²SCAN+rVV10": -0.95, "rev-vdW-DF2": -0.88, "RPBE-D3": -1.18, "HSE06-D3": -1.14, "ωB97M-V": -1.09}, {"member": "hydroxylated monoclinic HfO₂(-111), with 2.3 terminal OH and 2.3 bridging OH per nm²", "note": "0.8 per nm²; N bonded to the surface's Hf at 2.46 Å, hydrogen-bonded; its class is unchecked against measurements", "r²SCAN+rVV10": -1.34, "rev-vdW-DF2": -1.0, "RPBE-D3": -1.08, "HSE06-D3": -1.49, "ωB97M-V": -1.47}, {"member": "hydroxylated monoclinic HfO₂(-111), with 2.3 terminal OH, 2.3 bridging OH and 2.3 H₂O per nm²", "note": "0.8 per nm²; H partly bonded to the surface's Hf at 2.48 Å, hydrogen-bonded; its class is unchecked against measurements", "r²SCAN+rVV10": -1.01, "rev-vdW-DF2": -0.82, "RPBE-D3": -0.96, "HSE06-D3": -1.19, "ωB97M-V": -1.03}], "agreement": {"margin": 0.05, "all methods": {"on_each_member's_sign": {"agree": 5, "disagree": 0}, "on_each_pair's_order": {"agree": 7, "disagree": 2, "too_close_to_tell": 1}}, "rev-vdW-DF2 against r²SCAN+rVV10": {"on_each_member's_sign": {"agree": 5, "disagree": 0}, "on_each_pair's_order": {"agree": 9, "disagree": 1}, "mean_difference": 0.202, "mean_absolute_difference_as_percent_of_the_mean_size": 18.8, "mean_absolute_difference_in_changes_between_members_as_percent_of_their_mean_size": 41.3}, "RPBE-D3 against r²SCAN+rVV10": {"on_each_member's_sign": {"agree": 5, "disagree": 0}, "on_each_pair's_order": {"agree": 7, "disagree": 2, "too_close_to_tell": 1}, "mean_difference": 0.068, "mean_absolute_difference_as_percent_of_the_mean_size": 16.4, "mean_absolute_difference_in_changes_between_members_as_percent_of_their_mean_size": 60.4}, "HSE06-D3 against r²SCAN+rVV10": {"on_each_member's_sign": {"agree": 5, "disagree": 0}, "on_each_pair's_order": {"agree": 9, "disagree": 0, "too_close_to_tell": 1}, "mean_difference": -0.188, "mean_absolute_difference_as_percent_of_the_mean_size": 17.5, "mean_absolute_difference_in_changes_between_members_as_percent_of_their_mean_size": 6.7}, "ωB97M-V against r²SCAN+rVV10": {"on_each_member's_sign": {"agree": 5, "disagree": 0}, "on_each_pair's_order": {"agree": 9, "disagree": 1}, "mean_difference": -0.11, "mean_absolute_difference_as_percent_of_the_mean_size": 10.2, "mean_absolute_difference_in_changes_between_members_as_percent_of_their_mean_size": 12.9}}}]}